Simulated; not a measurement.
{"property": "how strain changes a point defect's energies", "host": "silicon", "formula": "Si", "defect": "Bi on a site of Si paired with an interstitial N", "symbol": "Bi_Si–N_i", "method": "Plane-wave PAW DFT, in a supercell of 256 sites with one k-point away from Γ, Gaussian smearing of 0.01 eV and no symmetry, at 0 K and without vibrations, dispersion or spin–orbit coupling. Each charge starts from its own lowest site, structure and spin, which a search of many sites, rebonded shapes and random moves had found in r²SCAN and HSE06, without strain and with an older build. HSE06 relaxed the atoms to 0.005 eV/Å without strain, and to 0.01 at each strain of the series. DD-r²SCAN and r²SCAN each moved the atoms again, without strain. Each method has its own lattice and elastic constants, and its cutoff's middle is 510 eV in HSE06, 570 eV in DD-r²SCAN and 570 eV in r²SCAN. DD-r²SCAN is a dielectric-dependent global hybrid on r²SCAN, whose 8.5% of exact exchange is the inverse of r²SCAN's optical permittivity. G₀W₀ gives only the slope of the host's gap, on r²SCAN's orbitals and lattice and among 6×6×6 k-points, and warned that its gap or screening isn't converged. Each relaxed cell was searched for lower electronic states, with an open shell's net spin held. A strained one starts from the unstrained structure and magnetic order, so another form may come lower under strain. Dipoles come from the stress less the perfect supercell's, averaged over the defect's own symmetry. Charged formation energies have Kumagai and Oba's correction, with r²SCAN's static permittivity and its slope in the strain. Their dipoles take the band edge's own slope, in place of the program's estimated offset.", "known_error": "Against measurements, and as a share of their mean size, HSE06 missed the volumes of 12 dopants in Si, Ge, GaAs and diamond by 20% on average, the pressure shifts of 16 levels in Si, Ge, GaAs and InP by 19%, and the traceless dipoles of 6 defects in Si and diamond by 26%, with every clear sign right. Most of those levels' shifts are largely the band's own. No other host was checked, and so no oxide or nitride.", "definitions": "Strain and stress are positive in tension. The conventional cell's a lies along x and its b in the plane of x and y, and tensors are listed as xx, yy, zz, yz, xz and xy. The elastic dipole is minus the formation energy's slope in the strain, with the atoms' chemical potentials fixed. The relaxation volume is that energy's slope in the pressure, where 1 Å³ is 6.24 meV/GPa. It's the crystal's change of volume at a fixed number of sites. An atom's listed neighbours are only its nearest, and may leave out bonds that are over about a tenth longer. A charged defect's values depend on where its electrons go, and have the Fermi level tied to the valence band's top unless they name the conduction band. Where a strain splits either edge, dipoles and slopes take its mean, while the series takes the highest valence state and the lowest conduction one. Under biaxial strain the crystal is a film on the named plane with a free face, and under uniaxial stress a bar along the named direction with free sides, both by linear elasticity. Slopes are for the printed orientation under each equivalent plane or direction. The series takes at each sign the one that lowers the energy most, as if the defect could turn. Each charge is oriented and turned by itself, so the difference of two charges' printed slopes needn't be a level's.", "notes": [], "host_crystal": {"space_group": "Fd-3m", "a_b_c_Å": {"HSE06": [5.439, 5.439, 5.439], "DD-r²SCAN": [5.438, 5.438, 5.438], "r²SCAN": [5.444, 5.444, 5.444]}, "volume_per_atom_Å3": {"HSE06": 20.11, "DD-r²SCAN": 20.1, "r²SCAN": 20.17}, "bulk_modulus_GPa": {"HSE06": 98, "DD-r²SCAN": 99, "r²SCAN": 97}, "elastic_constants_in_HSE06_GPa": {"C11": 169, "C12": 63, "C44": 81}, "band_gap_eV": {"HSE06": 1.14, "DD-r²SCAN": 1.13, "r²SCAN": 0.77}, "gap_under_pressure_meV_per_GPa": {"HSE06": -17.8, "DD-r²SCAN": -17.0, "r²SCAN": -17.7, "G₀W₀": -15.4}, "dipole_to_add_per_unit_charge_for_the_conduction_band_in_HSE06_eV": [-1.7, -1.7, -1.7, 0.0, 0.0, 0.0]}, "states": [{"charge": 2, "net_spin_μB": 0, "structure_in_HSE06": {"point_group_within_0.04_Å": "m", "in_words": "One Bi has 4 Si at 2.63 to 2.77 Å, and lies 0.30 Å from a site of Si, which in the perfect crystal has 4 neighbours at a mean 2.35 Å. One N lies between the sites, with 3 Si at 1.70 to 1.78 Å. One Si has 1 N at 1.70 Å and 2 Si at 2.29 Å, and lies 0.61 Å from a site of Si, which in the perfect crystal has 4 neighbours at a mean 2.35 Å. The host's other largest moves are Si by 0.66 Å.", "nearest_atoms_Å": ["Si -0.76 0.76 0.77", "N -0.92 0.92 -0.92", "Bi 1.68 -1.68 0.15", "Si 0.20 -0.20 -1.66", "Si -2.12 2.12 -1.46", "Si 0.66 2.29 1.72", "Si -2.29 -0.66 1.72", "Si 0.36 -3.37 1.68", "Si 3.37 -0.36 1.68", "Si 3.29 -3.29 -1.32"]}, "Bader_charges_and_volumes_in_HSE06": "Bi -0.23 e and 32.4 Å³; N -2.43 e and 17.3 Å³; Si +0.32 e and 19.2 Å³", "elastic_dipole_eV": {"HSE06": [9.0, 9.0, 22.9, -2.1, 2.1, 6.5], "DD-r²SCAN": [9.2, 9.2, 23.4, -2.2, 2.2, 6.6], "r²SCAN": [9.2, 9.2, 23.1, -2.3, 2.3, 6.5]}, "relaxation_volume_Å3": {"HSE06": 22.3, "DD-r²SCAN": 22.5, "r²SCAN": 23.0}, "relaxation_volume_with_the_Fermi_level_at_the_conduction_band_Å3": {"HSE06": 16.6, "DD-r²SCAN": 17.1, "r²SCAN": 17.3}, "slopes_of_the_formation_energy": {"meV_per_%_of_biaxial_strain": {"(0 0 1)": {"HSE06": -10, "DD-r²SCAN": -12, "r²SCAN": -15}, "(0 1 0), (1 0 0)": {"HSE06": -253, "DD-r²SCAN": -258, "r²SCAN": -256}}, "meV_per_%_of_strain_under_uniaxial_stress": {"[1 1 0]": {"HSE06": -74, "DD-r²SCAN": -75, "r²SCAN": -76}, "[1 -1 0]": {"HSE06": 65, "DD-r²SCAN": 64, "r²SCAN": 62}, "[1 0 -1], [0 1 1]": {"HSE06": -96, "DD-r²SCAN": -98, "r²SCAN": -95}, "[1 0 1], [0 1 -1]": {"HSE06": -140, "DD-r²SCAN": -144, "r²SCAN": -145}}}}, {"charge": 1, "net_spin_μB": 1, "structure_in_HSE06": {"point_group_within_0.04_Å": "m", "in_words": "One Bi has 4 Si at 2.64 to 2.76 Å, and lies 0.27 Å from a site of Si, which in the perfect crystal has 4 neighbours at a mean 2.35 Å. One N lies between the sites, with 3 Si at 1.73 to 1.75 Å. One Si has 1 N at 1.73 Å and 2 Si at 2.29 Å, and lies 0.64 Å from a site of Si, which in the perfect crystal has 4 neighbours at a mean 2.35 Å. The host's other largest moves are Si by 0.66 Å. The largest moments, in μB, are 0.30 on Si and 0.13 on Si.", "nearest_atoms_Å": ["Si -0.67 0.67 0.77", "N -1.00 1.00 -0.89", "Bi 1.67 -1.67 0.12", "Si 0.12 -0.12 -1.57", "Si -2.18 2.18 -1.42", "Si 0.59 2.31 1.75", "Si -2.31 -0.59 1.75", "Si 0.34 -3.31 1.70", "Si 3.31 -0.34 1.70", "Si 3.31 -3.31 -1.28"]}, "elastic_dipole_eV": {"HSE06": [9.5, 9.5, 21.3, -1.8, 1.8, 3.6], "DD-r²SCAN": [9.9, 9.9, 21.5, -2.1, 2.1, 3.2], "r²SCAN": [10.0, 10.0, 21.2, -2.3, 2.3, 3.0]}, "relaxation_volume_Å3": {"HSE06": 21.9, "DD-r²SCAN": 22.3, "r²SCAN": 22.8}, "relaxation_volume_with_the_Fermi_level_at_the_conduction_band_Å3": {"HSE06": 19.1, "DD-r²SCAN": 19.6, "r²SCAN": 19.9}, "slopes_of_the_formation_energy": {"meV_per_%_of_biaxial_strain": {"(0 0 1)": {"HSE06": -32, "DD-r²SCAN": -41, "r²SCAN": -46}, "(0 1 0), (1 0 0)": {"HSE06": -237, "DD-r²SCAN": -242, "r²SCAN": -239}}, "meV_per_%_of_strain_under_uniaxial_stress": {"[1 1 0]": {"HSE06": -53, "DD-r²SCAN": -54, "r²SCAN": -53}, "[1 -1 0]": {"HSE06": 24, "DD-r²SCAN": 15, "r²SCAN": 11}, "[1 0 -1], [0 1 1]": {"HSE06": -92, "DD-r²SCAN": -90, "r²SCAN": -88}, "[1 0 1], [0 1 -1]": {"HSE06": -130, "DD-r²SCAN": -136, "r²SCAN": -136}}}}, {"charge": 0, "net_spin_μB": 0, "structure_in_HSE06": {"point_group_within_0.04_Å": "m", "in_words": "One Bi has 3 Si at 2.61 to 2.64 Å and 1 Si at 2.84 Å, and lies 0.23 Å from a site of Si, which in the perfect crystal has 4 neighbours at a mean 2.35 Å. One N lies between the sites, with 3 Si at 1.71 to 1.76 Å. The host's other largest moves are Si by 0.68 Å, Si by 0.53 Å, Si by 0.34 Å and Si by 0.31 Å.", "nearest_atoms_Å": ["N 1.48 -1.48 -0.46", "Bi -1.48 1.48 0.46", "Si 2.63 -2.63 -1.00", "Si 0.99 -0.99 1.13", "Si 0.28 -0.28 -0.90", "Si -3.10 3.10 -0.80", "Si -0.10 2.98 2.13", "Si -2.98 0.10 2.13"]}, "elastic_dipole_eV": {"HSE06": [12.4, 12.4, 17.2, 4.2, -4.2, -2.9], "DD-r²SCAN": [12.5, 12.5, 17.6, 4.1, -4.1, -2.8], "r²SCAN": [12.3, 12.3, 17.5, 4.0, -4.0, -2.7]}, "relaxation_volume_Å3": {"HSE06": 22.9, "DD-r²SCAN": 23.0, "r²SCAN": 23.2}, "slopes_of_the_formation_energy": {"meV_per_%_of_biaxial_strain": {"(0 0 1)": {"HSE06": -120, "DD-r²SCAN": -121, "r²SCAN": -118}, "(0 1 0), (1 0 0)": {"HSE06": -204, "DD-r²SCAN": -210, "r²SCAN": -208}}, "meV_per_%_of_strain_under_uniaxial_stress": {"[1 1 0]": {"HSE06": -26, "DD-r²SCAN": -27, "r²SCAN": -27}, "[1 -1 0]": {"HSE06": -87, "DD-r²SCAN": -87, "r²SCAN": -84}, "[1 0 -1], [0 1 1]": {"HSE06": -140, "DD-r²SCAN": -142, "r²SCAN": -140}, "[1 0 1], [0 1 -1]": {"HSE06": -51, "DD-r²SCAN": -54, "r²SCAN": -55}}}}], "levels": [{"transition": "(+2/+1)", "notes": ["In r²SCAN it lies outside the gap."], "above_the_valence_band_eV": {"HSE06": 0.17, "DD-r²SCAN": 0.08, "r²SCAN": -0.09}, "growth_of_its_distance_from_the_valence_band_meV_per_GPa": {"HSE06": -2, "DD-r²SCAN": -1, "r²SCAN": -1}, "growth_of_its_distance_from_the_conduction_band_meV_per_GPa": {"HSE06": -15, "DD-r²SCAN": -16, "r²SCAN": -16}}, {"transition": "(+1/0)", "above_the_valence_band_eV": {"HSE06": 0.36, "DD-r²SCAN": 0.34, "r²SCAN": 0.15}, "growth_of_its_distance_from_the_valence_band_meV_per_GPa": {"HSE06": 6, "DD-r²SCAN": 4, "r²SCAN": 3}, "growth_of_its_distance_from_the_conduction_band_meV_per_GPa": {"HSE06": -24, "DD-r²SCAN": -21, "r²SCAN": -21}}], "agreement_of_the_methods": "Each of the defect's volumes and slopes has 3 methods. Of the 26 that aren't close to zero, they agree on every sign, and their range is a median 3% of the largest size. They agree on the order of the charges' volumes.", "series_in_HSE06": {"hydrostatic_pressure": {"volume_change_%": [-1.5, 0.0, 1.5], "pressure_GPa": [1.52, 0.0, -1.42], "band_gap_eV": [1.109, 1.136, 1.162], "charge_+2": {"change_in_formation_energy_meV": [208, 0, -202], "the_same_at_the_conduction_band_meV": [154, 0, -150], "mean_distance_from_Bi_to_its_4_nearest_Si_Å": [2.673, 2.688, 2.702], "mean_distance_from_N_to_its_3_nearest_Si_Å": [1.736, 1.741, 1.745]}, "charge_+1": {"change_in_formation_energy_meV": [204, 0, -199], "the_same_at_the_conduction_band_meV": [177, 0, -173], "mean_distance_from_Bi_to_its_4_nearest_Si_Å": [2.671, 2.686, 2.701], "mean_distance_from_N_to_its_3_nearest_Si_Å": [1.735, 1.738, 1.741]}, "charge_0": {"change_in_formation_energy_meV": [212, 0, -208], "mean_distance_from_Bi_to_its_4_nearest_Si_Å": [2.67, 2.684, 2.698], "mean_distance_from_N_to_its_3_nearest_Si_Å": [1.731, 1.735, 1.738]}, "(+2/+1)_above_the_valence_band_eV": [0.164, 0.169, 0.171], "(+1/0)_above_the_valence_band_eV": [0.366, 0.357, 0.349]}, "biaxial_strain_on_(0 0 1)_unless_another_is_named": {"strain_%": [-2.0, -1.0, 0.0, 1.0, 2.0], "stress_GPa": [-3.92, -1.9, 0.0, 1.8, 3.49], "volume_change_per_unit_strain": 1.26, "band_gap_eV": [0.89, 1.015, 1.136, 0.965, 0.8], "rise_of_the_valence_top_beyond_its_mean_slope_meV": [97, 46, 0, 86, 169], "what_spin–orbit_coupling_would_add_to_that_rise_meV": [0, 0, 0, -14, -15], "charge_+2": {"plane": ["(0 0 1)", "(0 0 1)", null, "(0 1 0)", "(0 1 0)"], "change_in_formation_energy_meV": [191, 96, 0, -85, -180], "the_same_at_the_conduction_band_meV": [-301, -146, 0, -427, -853], "mean_distance_from_Bi_to_its_4_nearest_Si_Å": [2.666, 2.677, 2.688, 2.698, 2.709], "mean_distance_from_N_to_its_3_nearest_Si_Å": [1.733, 1.737, 1.741, 1.745, 1.748]}, "charge_+1": {"plane": ["(0 0 1)", "(0 0 1)", null, "(0 1 0)", "(0 1 0)"], "change_in_formation_energy_meV": [102, 60, 0, -154, -316], "the_same_at_the_conduction_band_meV": [-145, -61, 0, -325, -652], "mean_distance_from_Bi_to_its_4_nearest_Si_Å": [2.659, 2.671, 2.686, 2.697, 2.708], "mean_distance_from_N_to_its_3_nearest_Si_Å": [1.736, 1.738, 1.738, 1.743, 1.747]}, "charge_0": {"plane": ["(0 0 1)", "(0 0 1)", null, "(0 1 0)", "(0 1 0)"], "change_in_formation_energy_meV": [234, 119, 0, -206, -418], "mean_distance_from_Bi_to_its_4_nearest_Si_Å": [2.66, 2.671, 2.684, 2.696, 2.709], "mean_distance_from_N_to_its_3_nearest_Si_Å": [1.728, 1.731, 1.735, 1.737, 1.739]}, "(+2/+1)_above_the_valence_band_eV": [0.079, 0.132, 0.169, 0.099, 0.033], "(+1/0)_above_the_valence_band_eV": [0.49, 0.416, 0.357, 0.305, 0.256]}, "uniaxial_stress_along_[1 1 0]_unless_another_is_named": {"strain_%": [-1.0, 0.0, 1.0], "stress_GPa": [-1.76, 0.0, 1.7], "volume_change_per_unit_strain": 0.59, "band_gap_eV": [1.027, 1.136, 1.048], "rise_of_the_valence_top_beyond_its_mean_slope_meV": [74, 0, 40], "what_spin–orbit_coupling_would_add_to_that_rise_meV": [-13, 0, -5], "charge_+2": {"direction": ["[1 -1 0]", null, "[1 0 1]"], "change_in_formation_energy_meV": [78, 0, -64], "the_same_at_the_conduction_band_meV": [-140, 0, -240], "mean_distance_from_Bi_to_its_4_nearest_Si_Å": [2.682, 2.688, 2.698], "mean_distance_from_N_to_its_3_nearest_Si_Å": [1.737, 1.741, 1.743]}, "charge_+1": {"direction": ["[1 -1 0]", null, "[1 0 1]"], "change_in_formation_energy_meV": [34, 0, -94], "the_same_at_the_conduction_band_meV": [-75, 0, -182], "mean_distance_from_Bi_to_its_4_nearest_Si_Å": [2.676, 2.686, 2.695], "mean_distance_from_N_to_its_3_nearest_Si_Å": [1.739, 1.738, 1.738]}, "charge_0": {"direction": ["[1 1 0]", null, "[1 0 -1]"], "change_in_formation_energy_meV": [24, 0, -142], "mean_distance_from_Bi_to_its_4_nearest_Si_Å": [2.681, 2.684, 2.692], "mean_distance_from_N_to_its_3_nearest_Si_Å": [1.734, 1.735, 1.736]}, "(+2/+1)_above_the_valence_band_eV": [0.124, 0.169, 0.138], "(+1/0)_above_the_valence_band_eV": [0.348, 0.357, 0.309]}}, "run_times": ["HSE06 relaxation and search for lower states of the perfect supercell, in the DFT code (256 atoms): 48 s on one H200.", "HSE06 relaxation and search for lower states, in the DFT code, 3 runs (257 atoms): 60 to 73 s each on one H100.", "HSE06 relaxations and searches for lower states under strain of the perfect supercell, in the DFT code, 7 runs (256 atoms): 78 to 147 s each on one H200.", "HSE06 relaxations and searches for lower states under strain, in the DFT code, 3 runs (257 atoms): 410 to 453 s each on one H100.", "DD-r²SCAN relaxation and search for lower states of the perfect supercell, in the DFT code (256 atoms): 62 s on one H200.", "DD-r²SCAN relaxation and search for lower states, in the DFT code, 3 runs (257 atoms): 72 to 88 s each on one H100.", "r²SCAN relaxation and search for lower states of the perfect supercell, in the DFT code (256 atoms): 229 s on 16 vCPUs (AMD EPYC).", "r²SCAN relaxation and search for lower states, in the DFT code, 3 runs (257 atoms): 308 to 1,592 s each on 16 vCPUs (AMD EPYC, AMD EPYC 9755, Intel Xeon)."]}